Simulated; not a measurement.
{"formula": "Ba5Ga6F2", "space_group": "P-3c1", "property": "effective masses", "method": {"name": "r²SCAN without spin–orbit coupling or phonons, as the bare bands' conductivity masses, averaged over each edge's carriers at 300 K", "program": "The DFT code and BoltzTraP2 26.3.1", "known_error": "In our tests against HSE06 with spin–orbit coupling, r²SCAN's mean masses were 8% off for the electrons of 12 semiconductors and 13% off for the holes of nine, which were mostly too light."}, "notes": ["A carrier's mass is the harmonic mean over directions.", "The distance to the next band is the least at one k-point, among the states within 0.1 eV of the edge."], "values": {"electron_mass_mₑ": 1.4, "electron_masses_by_direction_mₑ": {"in the ab plane": 2.4, "along c": 0.74}, "electron_density_of_states_mass_mₑ": 2.3, "effective_density_of_conduction_states_at_300_K_per_cm3": 8.9e+19, "conduction_bottom_at": "K", "distance_to_the_next_conduction_band_eV": 0.0, "hole_mass_mₑ": 0.85, "hole_masses_by_direction_mₑ": {"in the ab plane": 0.73, "along c": 1.2}, "hole_density_of_states_mass_mₑ": 0.85, "effective_density_of_valence_states_at_300_K_per_cm3": 2e+19, "valence_top_at": "Γ", "distance_to_the_next_valence_band_eV": 0.08}, "structure": {"cell": {"a": 7.779, "c": 14.54}, "sites": [["Ba", "4d", "1/3", "2/3", 0.0202], ["Ba", "6f", 0.3524, 0, 0.25], ["Ga", "12g", 0.0213, 0.2091, 0.9243], ["F", "4d", "1/3", "2/3", 0.2046]], "relaxed_in": "r²SCAN", "starting_structure": "a guess, made by putting other elements into another crystal's structure, and relaxing or resizing it with learned potentials"}, "ground_state": {"method": "r²SCAN", "program": "dft", "energy_above_hull_meV_per_atom": 0, "magnetic_order": "none"}, "notes_on_the_results": {"notes": ["The remaining notes are on the crystal's structure and ground state.", "At its size, the gap in r²SCAN is typically 20 to 40% too narrow, by our tests, and can be under half the real one."]}, "run_times": {"this_property": ["r²SCAN single point with band energies, 6 runs (26 atoms, 36 k-points): from 18 s (bands at 13 k-points) to 2.3 min (bands at 320 k-points) on 16 vCPUs, summing to 8.5 min.", "BoltzTraP2, band interpolation and Boltzmann transport (26 atoms, 9 bands, 441 irreducible k-points): 9 s on 4 vCPUs (Intel Xeon).", "Together these used 2.3 vCPU-hours."]}}